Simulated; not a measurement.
{"material": "amorphous Si₁₆Ge₁₃Se₇₁", "family": "chalcogenide glasses", "design": {"Ge": 13, "As": 0, "Sb": 0, "Si": 16, "Ga": 0, "chalcogens": {"Se": 100}}, "nominal_atomic_percent": {"Si": 16, "Ge": 13, "Se": 71.0}, "method": "One small cell of this glass, which a learned potential quenched from the melt. r²SCAN-D3 in the DFT code relaxed the atoms without spin, in a cell whose volume the potential had set, and HSE06 was run on the result. A gap lies between a cell's highest filled and lowest empty levels at Γ. The gap without tail states leaves about four orbitals per hundred atoms out of each band. The formation energy is from the elements' crystals, with no correction. The quench is many orders of magnitude faster than any real melt's, and the glass has no hydrogen or pores, so a deposited film may be denser or lighter. This composition may crystallise or unmix when it is really melted. In tests r²SCAN-D3 lowered the potential's resting cells by 20 to 75 meV/atom, so the potential's structures are approximate.", "check_against_measurements": "None of these values has been checked against measurements.", "atoms_in_the_cell": {"Ge": 10, "Se": 57, "Si": 13}, "shows_crystalline_order": false, "formation_energy_ev_per_atom": -0.248, "r2scan_gap_ev": 0.34, "r2scan_gap_without_tail_states_ev": 1.97, "hse06_gap_ev": 0.721, "hse06_gap_without_tail_states_ev": 2.549, "relaxation": {"converged": true, "steps": 26, "energy_change_ev": -1.536, "largest_force_left_ev_per_angstrom": 0.05}, "structure_from_the_learned_potential": {"cubic_cell_side_angstrom": 13.966, "positions_angstrom": {"Ge": [[2.881, 2.742, 4.186], [8.38, 5.253, 6.963], [1.615, 3.359, 10.714], [4.815, 8.734, 6.964], [3.01, 10.825, 9.055], [5.791, 3.056, 6.33], [1.19, 5.977, 4.17], [7.461, 8.578, 8.598], [8.612, 2.836, 0.249], [12.31, 11.776, 3.731]], "Se": [[2.034, 1.582, 9.245], [7.847, 10.916, 1.911], [4.255, 6.795, 5.675], [5.433, 0.38, 10.469], [8.315, 1.428, 12.318], [12.264, 1.959, 1.985], [13.074, 4.852, 4.412], [12.777, 0.155, 11.13], [13.697, 10.675, 11.793], [3.436, 3.171, 6.435], [1.719, 1.374, 1.045], [0.814, 12.385, 8.483], [2.458, 9.287, 3.338], [10.371, 9.824, 13.057], [3.437, 0.031, 1.902], [9.169, 7.392, 1.505], [10.045, 3.694, 6.186], [0.932, 1.385, 4.645], [1.814, 5.412, 9.61], [8.607, 1.557, 2.272], [12.113, 6.363, 2.946], [13.386, 3.63, 11.523], [4.708, 1.606, 3.118], [6.651, 4.225, 8.198], [10.45, 4.285, 13.89], [12.152, 5.515, 8.399], [12.188, 9.387, 8.538], [3.254, 2.813, 12.293], [3.853, 8.809, 1.555], [10.652, 13.387, 4.248], [13.651, 11.008, 5.567], [9.253, 7.051, 8.245], [8.823, 6.717, 11.692], [1.986, 6.667, 6.287], [6.434, 9.031, 13.16], [0.47, 7.876, 2.945], [13.051, 1.939, 7.584], [11.286, 9.88, 2.68], [6.589, 0.796, 6.578], [6.975, 9.582, 6.501], [3.206, 10.39, 6.634], [11.016, 12.782, 7.98], [4.875, 13.859, 7.796], [6.504, 3.951, 4.229], [7.44, 6.027, 4.906], [2.657, 4.694, 2.834], [1.859, 8.642, 9.37], [8.342, 10.148, 10.173], [6.193, 0.607, 12.797], [10.7, 12.96, 0.385], [5.254, 7.921, 9.188], [6.935, 4.534, 0.295], [5.766, 7.898, 2.654], [13.008, 7.324, 11.455], [0.044, 12.482, 2.221], [10.242, 2.176, 9.638], [2.375, 12.967, 11.938]], "Si": [[10.588, 0.401, 2.186], [11.874, 0.664, 9.07], [13.572, 5.481, 10.205], [8.765, 5.839, 13.826], [3.264, 0.912, 11.012], [13.773, 9.071, 10.164], [9.977, 10.898, 1.1], [12.824, 11.404, 7.67], [7.353, 8.769, 1.258], [0.427, 12.566, 10.745], [11.338, 3.376, 8.045], [0.156, 0.757, 2.599], [8.465, 8.947, 12.12]]}}, "structure_relaxed_by_dft": {"cubic_cell_side_angstrom": 13.966, "positions_angstrom": {"Ge": [[2.919, 2.665, 3.882], [8.136, 4.972, 7.209], [2.021, 3.416, 10.758], [4.605, 8.308, 6.918], [3.275, 10.815, 8.889], [5.626, 2.684, 6.367], [0.907, 5.881, 3.733], [7.289, 8.25, 8.653], [8.706, 3.083, 0.661], [12.39, 11.967, 3.623]], "Se": [[2.335, 1.646, 9.157], [7.613, 11.243, 2.047], [3.94, 6.299, 5.781], [5.768, 0.134, 10.148], [8.468, 1.86, 12.632], [12.382, 2.016, 1.477], [12.821, 4.555, 4.079], [13.208, 0.425, 11.021], [13.454, 10.944, 11.669], [3.26, 2.816, 6.229], [1.644, 1.37, 0.418], [1.114, 12.379, 8.429], [1.758, 9.311, 3.059], [10.102, 10.105, 13.118], [3.486, 0.204, 1.3], [8.701, 7.821, 1.937], [9.987, 3.706, 6.342], [1.035, 1.241, 4.193], [1.987, 5.465, 9.537], [8.88, 1.873, 2.688], [11.112, 5.68, 3.097], [13.82, 3.782, 11.783], [4.68, 1.864, 2.466], [6.417, 3.772, 8.325], [10.563, 4.867, 0.701], [12.173, 5.442, 8.664], [12.921, 9.21, 8.313], [3.901, 2.722, 12.131], [3.442, 9.47, 1.501], [11.083, 13.795, 4.322], [13.674, 10.977, 5.394], [9.002, 6.618, 8.644], [8.755, 6.692, 12.163], [1.558, 6.471, 5.939], [6.278, 9.253, 13.153], [0.266, 7.664, 2.3], [13.129, 1.975, 7.422], [11.135, 10.134, 2.757], [6.484, 0.463, 6.407], [6.876, 9.013, 6.438], [3.009, 9.95, 6.575], [11.328, 12.642, 8.128], [5.12, 13.326, 7.96], [6.615, 3.693, 4.436], [7.061, 5.868, 5.261], [2.54, 4.634, 2.589], [2.291, 8.951, 10.24], [8.376, 9.839, 10.108], [6.383, 1.114, 13.341], [10.469, 13.147, 0.466], [5.062, 7.797, 9.251], [6.931, 4.658, 0.885], [5.239, 8.272, 2.574], [13.169, 7.399, 11.486], [13.945, 12.496, 1.909], [10.434, 2.008, 9.662], [2.679, 12.914, 11.744]], "Si": [[10.72, 0.624, 2.212], [12.15, 0.653, 9.019], [13.811, 5.509, 10.321], [8.587, 6.145, 0.408], [3.696, 0.864, 10.788], [0.081, 9.177, 10.33], [9.743, 11.127, 1.204], [13.145, 11.35, 7.606], [6.932, 9.172, 1.374], [0.658, 12.648, 10.716], [11.434, 3.359, 8.093], [0.256, 0.777, 2.105], [8.333, 8.963, 12.22]]}}, "run_times": ["a learned potential's quench at 0.5 K/ps in LAMMPS, 4 melts to a run, 4 runs (400 atoms): 4,113 to 4,238 s each on 4 vCPUs (Intel Xeon).", "a learned potential's quench of 6 small cells in LAMMPS (80 atoms): 258 s on 4 vCPUs (AMD EPYC).", "r²SCAN-D3 relaxation, 6 runs (80 to 82 atoms): 198 to 570 s each on 16 vCPUs (AMD EPYC, Intel Xeon).", "r²SCAN-D3 single point, 6 runs (80 to 82 atoms): 10 to 23 s each on 16 vCPUs (AMD EPYC, Intel Xeon).", "HSE06 single point, 6 runs (80 to 82 atoms): 29 to 65 s each on 16 vCPUs (AMD EPYC, Intel Xeon)."]}